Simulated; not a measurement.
{"material": "P6₃/mmc WSe₂(0001) on P2₁/c As₂Se₃(010)", "family": "junctions of semiconductors and insulators", "design": {"substrate": "As2Se3", "film": "WSe2", "fit": 1}, "method": "One abrupt interface between two stoichiometric slabs in vacuum, at 0 K, with the film strained to the substrate. Indices are on the axes of each space group's standard setting. Each crystal was relaxed beforehand in r²SCAN+rVV10 in VASP. The learned potential PET-MAD ranked its faces and endings, and with D3 chose the arrangement, and but for magnetic metals and some other magnets set the film's thinning and inner displacements and each slab's far face, which DFT holds as they are. r²SCAN+rVV10 in our DFT code (PAW, 480 eV, dipole correction) relaxed up to 6 Å on each side of the interface, and the same atoms of each slab alone, for up to three pairs of endings. The values are those of the pair with the highest work of separation less the cost of its two cuts, which is the potential's less what the bare slabs gain in DFT. Band edges are those of the unstrained bulk crystals in HSE06, plus any spin–orbit shift from r²SCAN in VASP, lined up by the atoms' potentials in each slab's middle, and followed to the interface along any field there.", "check_against_measurements": {"summary": "The valence offsets were compared with published measurements on 103 pairs, whatever face was measured, and the conduction offsets on 40, many of them derived from measured gaps. They were 0.91 and 0.93 eV off (root mean square). Half of the valence offsets were within 0.38 eV, but 19 missed by over 1 eV, and the worst by 3.9 eV. Sorted afterwards, those with a face that is said to be made neutral by a partly filled plane, or with a warning of a field, did no better than predicting no change, and those with a gap of over 6 eV were about 1.2 eV off. The work and the dipole are unchecked. About a fifth of the library was added after this comparison: most of its magnets, ordered alloys and semimetals, every crystal of over 24 atoms, and those with Pr, Nd or a noble gas.", "properties": {"valence offset": {"bar": "missed, with a mean error in a change of 0.92 eV, against a bar of 0.35 and 1.76 for predicting no change", "least_change_taken_as_resolved": "0.95 eV"}, "conduction offset": {"bar": "missed, with a mean error in a change of 0.70 eV, against a bar of 0.35 and 1.42 for predicting no change", "least_change_taken_as_resolved": "0.95 eV"}}}, "warnings": ["Nothing tests how far the two crystals would react in time, or whether this interface could be grown. Other faces, endings or oxygen contents can give very different values."], "substrate": {"formula": "As2Se3", "space_group": "P2_1/c", "lattice_lengths_A": [4.306, 9.982, 12.828], "face": "(010)", "cells_in_the_ending": 1, "outer_planes_before_relaxing": "Se₂, As₂Se at 1.0 Å, As₂Se at 2.2 Å, Se₂ at 3.0 Å", "on_the_relaxed_bare_face": "each element's outermost atom lies at a depth of 0.0 Å for Se and 0.8 Å for As", "hse06_gap_eV": 1.96, "r2scan_rvv10_gap_without_spin_orbit_coupling_eV": 1.47, "spin_orbit_coupling_included": true, "bare_ionisation_energy_eV": 5.66, "bare_electron_affinity_eV": 3.69}, "film": {"formula": "WSe2", "space_group": "P6_3/mmc", "lattice_lengths_A": [3.299, 3.299, 13.083], "face": "(0001)", "cells_in_the_ending": 1, "outer_planes_before_relaxing": "Se, W at 1.7 Å", "on_the_relaxed_bare_face": "each element's outermost atom lies at a depth of 0.0 Å for Se and 1.7 Å for W", "note": "The lattice lengths are the unstrained crystal's, and the bare levels the strained film's.", "hse06_gap_eV": 1.42, "r2scan_rvv10_gap_without_spin_orbit_coupling_eV": 1.12, "spin_orbit_coupling_included": true, "bare_ionisation_energy_eV": 5.13, "bare_electron_affinity_eV": 3.71}, "fit": "11 cells of WSe₂(0001) on 2 of As₂Se₃(010), with [14-50] along [100], in 104.4 Å² and 232 atoms; the film is strained by +3.1% and −2.3% in the plane and +0.2% along its normal", "values": {"valence_offset_eV": 0.49, "conduction_offset_eV": -0.06, "work_of_separation_J_per_m2": 0.29, "shortest_distance_across_A": 3.29, "interface_dipole_eV": -0.04, "alignment": "between types I and II, as the two conduction edges are nearly level"}, "standard_errors": {}, "definitions": {"valence_offset_eV": "The film's valence edge less the substrate's.", "conduction_offset_eV": "The film's conduction edge less the substrate's.", "work_of_separation_J_per_m2": "The energy to part the interface into two relaxed slabs, with the film still strained.", "shortest_distance_across_A": "The shortest distance between an atom of the substrate and one of the film.", "interface_dipole_eV": "How far joining raises the film's levels against the substrate's, from where a common vacuum level puts them."}, "search": ["the learned potential PET-MAD, with D3's dispersion, relaxed 32 placings, and has a work of separation of 0.29 J/m² for this one", "As₂Se₃ ends, before relaxing and in one cell of its face, in Se₂, As₂Se at 1.0 Å, As₂Se at 2.2 Å, Se₂ at 3.0 Å", "WSe₂ ends, before relaxing and in one cell of its face, in Se, W at 1.7 Å"], "other_endings": [], "bonding": "shortest distance across 3.29 Å (Se–Se, the film's atom first); contacts within 1.17 times their covalent radii and 0.7 Å of both atoms' shortest: none", "structure": {"cell_A": [[8.613, 0.0, 0.0], [-0.109, 12.122, 0.0], [0.0, 0.0, 64.0]], "symbols": "Se Se As As Se Se As As Se Se Se Se As As Se Se As As Se Se Se Se As As Se Se As As Se Se Se Se As As Se Se As As Se Se Se Se As As Se Se As As Se Se Se Se As As Se Se As As Se Se Se Se As As Se Se As As Se Se Se Se As As Se Se As As Se Se Se Se As As Se Se As As Se Se Se Se As As Se Se As As Se Se Se W Se Se W Se Se W Se Se W Se Se W Se Se W Se Se W Se Se W Se Se W Se Se W Se Se W Se Se W Se Se W Se Se W Se Se W Se Se W Se Se W Se Se W Se Se W Se Se W Se Se W Se Se W Se Se W Se Se W Se Se W Se Se W Se Se W Se Se W Se Se W Se Se W Se Se W Se Se W Se Se W Se Se W Se Se W Se Se W Se Se W Se Se W Se Se W Se Se W Se Se W Se Se W Se Se W Se Se W Se", "substrate_atoms": 100, "positions_from_the_learned_potential_A": [[2.31, 10.37, 7.38], [2.38, 4.96, 7.53], [3.85, 12.05, 8.23], [3.94, 3.3, 8.37], [0.33, 7.64, 8.43], [2.53, 1.57, 9.37], [1.75, 9.35, 9.46], [1.75, 6.02, 9.58], [0.17, 11.0, 10.29], [0.22, 4.33, 10.46], [4.12, 7.92, 12.36], [4.18, 1.18, 12.65], [2.62, 6.2, 13.21], [2.61, 2.86, 13.43], [1.81, 10.65, 13.48], [4.01, 4.59, 14.44], [0.4, 8.92, 14.48], [0.52, 0.13, 14.7], [1.97, 7.25, 15.26], [2.02, 1.86, 15.55], [2.17, 10.26, 17.35], [2.23, 4.88, 17.64], [3.68, 11.99, 18.2], [3.8, 3.2, 18.42], [0.18, 7.53, 18.47], [2.39, 1.47, 19.43], [1.59, 9.26, 19.47], [1.58, 5.93, 19.69], [0.02, 10.94, 20.25], [0.07, 4.2, 20.54], [4.12, 7.92, 22.34], [4.18, 1.18, 22.63], [2.62, 6.2, 23.19], [2.61, 2.86, 23.41], [1.81, 10.65, 23.46], [4.01, 4.59, 24.42], [0.4, 8.92, 24.46], [0.52, 0.13, 24.68], [1.97, 7.25, 25.24], [2.02, 1.86, 25.53], [2.39, 10.28, 27.44], [2.41, 4.97, 27.62], [3.89, 12.04, 28.23], [3.97, 3.25, 28.32], [0.36, 7.6, 28.67], [2.57, 1.53, 29.38], [1.82, 9.34, 29.58], [1.79, 5.91, 29.73], [0.27, 11.06, 30.31], [0.26, 4.16, 30.44], [6.62, 10.37, 7.38], [6.69, 4.96, 7.53], [8.16, 12.05, 8.23], [8.25, 3.3, 8.37], [4.64, 7.64, 8.43], [6.84, 1.57, 9.37], [6.05, 9.35, 9.46], [6.05, 6.02, 9.58], [4.48, 11.0, 10.29], [4.52, 4.33, 10.46], [8.43, 7.92, 12.36], [8.48, 1.18, 12.65], [6.92, 6.2, 13.21], [6.91, 2.86, 13.43], [6.11, 10.65, 13.48], [8.32, 4.59, 14.44], [4.71, 8.92, 14.48], [4.82, 0.13, 14.7], [6.28, 7.25, 15.26], [6.33, 1.86, 15.55], [6.48, 10.26, 17.35], [6.53, 4.88, 17.64], [7.99, 11.99, 18.2], [8.1, 3.2, 18.42], [4.49, 7.53, 18.47], [6.7, 1.47, 19.43], [5.9, 9.26, 19.47], [5.89, 5.93, 19.69], [4.33, 10.94, 20.25], [4.38, 4.2, 20.54], [8.43, 7.92, 22.34], [8.48, 1.18, 22.63], [6.92, 6.2, 23.19], [6.91, 2.86, 23.41], [6.11, 10.65, 23.46], [8.32, 4.59, 24.42], [4.71, 8.92, 24.46], [4.82, 0.13, 24.68], [6.28, 7.25, 25.24], [6.33, 1.86, 25.53], [6.67, 10.27, 27.47], [6.73, 4.96, 27.62], [8.19, 12.02, 28.23], [8.29, 3.24, 28.31], [4.67, 7.59, 28.69], [6.89, 1.52, 29.37], [6.09, 9.34, 29.62], [6.13, 5.9, 29.74], [4.52, 11.06, 30.33], [4.58, 4.17, 30.44], [4.89, 2.83, 56.62], [6.16, 4.3, 54.96], [4.89, 2.83, 53.31], [6.13, 4.27, 49.98], [4.86, 2.8, 48.32], [6.13, 4.27, 46.66], [4.86, 2.81, 43.42], [6.13, 4.28, 41.76], [4.86, 2.81, 40.1], [6.12, 4.26, 36.77], [4.84, 2.79, 35.12], [6.13, 4.26, 33.47], [5.64, 6.14, 56.62], [6.91, 7.6, 54.96], [5.64, 6.14, 53.31], [6.89, 7.58, 49.98], [5.61, 6.11, 48.32], [6.89, 7.58, 46.66], [5.61, 6.12, 43.42], [6.88, 7.58, 41.76], [5.61, 6.12, 40.1], [6.87, 7.56, 36.78], [5.6, 6.1, 35.12], [6.87, 7.56, 33.45], [6.39, 9.44, 56.62], [7.67, 10.91, 54.96], [6.39, 9.44, 53.31], [7.64, 10.88, 49.98], [6.37, 9.42, 48.32], [7.64, 10.88, 46.66], [6.36, 9.42, 43.42], [7.64, 10.89, 41.76], [6.36, 9.42, 40.1], [7.62, 10.86, 36.77], [6.35, 9.39, 35.12], [7.61, 10.86, 33.47], [1.77, 1.73, 56.62], [3.04, 3.19, 54.96], [1.77, 1.73, 53.31], [3.01, 3.17, 49.98], [1.74, 1.7, 48.32], [3.01, 3.17, 46.66], [1.73, 1.71, 43.42], [3.01, 3.18, 41.76], [1.73, 1.71, 40.1], [2.99, 3.15, 36.77], [1.72, 1.68, 35.12], [2.99, 3.15, 33.46], [2.52, 5.03, 56.62], [3.79, 6.5, 54.96], [2.52, 5.03, 53.31], [3.77, 6.47, 49.98], [2.49, 5.01, 48.32], [3.76, 6.47, 46.66], [2.49, 5.02, 43.42], [3.76, 6.48, 41.76], [2.49, 5.02, 40.1], [3.75, 6.46, 36.78], [2.48, 5.0, 35.12], [3.75, 6.46, 33.45], [3.27, 8.34, 56.62], [4.54, 9.81, 54.96], [3.27, 8.34, 53.31], [4.52, 9.78, 49.98], [3.25, 8.32, 48.32], [4.52, 9.78, 46.66], [3.24, 8.32, 43.42], [4.51, 9.79, 41.76], [3.24, 8.32, 40.1], [4.49, 9.76, 36.77], [3.22, 8.29, 35.12], [4.5, 9.76, 33.46], [4.03, 11.65, 56.62], [5.41, 0.99, 54.96], [4.03, 11.65, 53.31], [5.38, 0.96, 49.98], [4.0, 11.62, 48.32], [5.38, 0.96, 46.66], [3.99, 11.63, 43.42], [5.38, 0.97, 41.76], [3.99, 11.63, 40.1], [5.36, 0.95, 36.77], [3.98, 11.61, 35.11], [5.36, 0.95, 33.45], [7.26, 0.63, 56.62], [8.53, 2.09, 54.96], [7.26, 0.63, 53.31], [8.5, 2.07, 49.98], [7.23, 0.6, 48.32], [8.5, 2.07, 46.66], [7.22, 0.61, 43.42], [8.5, 2.07, 41.76], [7.22, 0.61, 40.1], [8.48, 2.05, 36.78], [7.21, 0.59, 35.12], [8.49, 2.05, 33.45], [8.01, 3.93, 56.62], [0.67, 5.4, 54.96], [8.01, 3.93, 53.31], [0.64, 5.37, 49.98], [7.98, 3.91, 48.32], [0.64, 5.37, 46.66], [7.98, 3.91, 43.42], [0.64, 5.38, 41.76], [7.98, 3.91, 40.1], [0.63, 5.36, 36.78], [7.97, 3.89, 35.12], [0.63, 5.36, 33.47], [0.15, 7.24, 56.62], [1.42, 8.7, 54.96], [0.15, 7.24, 53.31], [1.4, 8.68, 49.98], [0.12, 7.21, 48.32], [1.4, 8.68, 46.66], [0.12, 7.22, 43.42], [1.39, 8.69, 41.76], [0.12, 7.22, 40.1], [1.38, 8.67, 36.77], [0.11, 7.21, 35.12], [1.38, 8.66, 33.45], [0.9, 10.54, 56.62], [2.18, 12.01, 54.96], [0.9, 10.54, 53.31], [2.15, 11.98, 49.98], [0.88, 10.52, 48.32], [2.15, 11.98, 46.66], [0.87, 10.53, 43.42], [2.14, 11.99, 41.76], [0.87, 10.53, 40.1], [2.13, 11.96, 36.77], [0.86, 10.5, 35.11], [2.13, 11.97, 33.45]], "relaxed_positions_A": [[2.31, 10.37, 7.38], [2.38, 4.96, 7.53], [3.85, 12.05, 8.23], [3.94, 3.3, 8.37], [0.33, 7.64, 8.43], [2.53, 1.57, 9.37], [1.75, 9.35, 9.46], [1.75, 6.02, 9.58], [0.17, 11.0, 10.29], [0.22, 4.33, 10.46], [4.12, 7.92, 12.36], [4.18, 1.18, 12.65], [2.62, 6.2, 13.21], [2.61, 2.86, 13.43], [1.81, 10.65, 13.48], [4.01, 4.59, 14.44], [0.4, 8.92, 14.48], [0.52, 0.13, 14.7], [1.97, 7.25, 15.26], [2.02, 1.86, 15.55], [2.17, 10.26, 17.35], [2.23, 4.88, 17.64], [3.68, 11.99, 18.2], [3.8, 3.2, 18.42], [0.18, 7.53, 18.47], [2.39, 1.47, 19.43], [1.59, 9.26, 19.47], [1.58, 5.93, 19.69], [0.02, 10.94, 20.25], [0.07, 4.2, 20.54], [4.12, 7.92, 22.34], [4.18, 1.18, 22.63], [2.62, 6.2, 23.19], [2.61, 2.86, 23.41], [1.81, 10.65, 23.46], [4.01, 4.59, 24.42], [0.4, 8.92, 24.46], [0.52, 0.13, 24.68], [1.97, 7.25, 25.24], [2.02, 1.86, 25.53], [2.39, 10.24, 27.43], [2.4, 4.96, 27.64], [3.86, 12.02, 28.21], [3.95, 3.24, 28.31], [0.37, 7.58, 28.63], [2.57, 1.52, 29.38], [1.8, 9.31, 29.58], [1.76, 5.89, 29.76], [0.26, 11.06, 30.29], [0.24, 4.13, 30.45], [6.62, 10.37, 7.38], [6.69, 4.96, 7.53], [8.16, 12.05, 8.23], [8.25, 3.3, 8.37], [4.64, 7.64, 8.43], [6.84, 1.57, 9.37], [6.05, 9.35, 9.46], [6.05, 6.02, 9.58], [4.48, 11.0, 10.29], [4.52, 4.33, 10.46], [8.43, 7.92, 12.36], [8.48, 1.18, 12.65], [6.92, 6.2, 13.21], [6.91, 2.86, 13.43], [6.11, 10.65, 13.48], [8.32, 4.59, 14.44], [4.71, 8.92, 14.48], [4.82, 0.13, 14.7], [6.28, 7.25, 15.26], [6.33, 1.86, 15.55], [6.48, 10.26, 17.35], [6.53, 4.88, 17.64], [7.99, 11.99, 18.2], [8.1, 3.2, 18.42], [4.49, 7.53, 18.47], [6.7, 1.47, 19.43], [5.9, 9.26, 19.47], [5.89, 5.93, 19.69], [4.33, 10.94, 20.25], [4.38, 4.2, 20.54], [8.43, 7.92, 22.34], [8.48, 1.18, 22.63], [6.92, 6.2, 23.19], [6.91, 2.86, 23.41], [6.11, 10.65, 23.46], [8.32, 4.59, 24.42], [4.71, 8.92, 24.46], [4.82, 0.13, 24.68], [6.28, 7.25, 25.24], [6.33, 1.86, 25.53], [6.67, 10.23, 27.48], [6.73, 4.96, 27.64], [8.17, 12.01, 28.21], [8.27, 3.22, 28.3], [4.69, 7.57, 28.65], [6.89, 1.51, 29.38], [6.06, 9.32, 29.63], [6.1, 5.89, 29.76], [4.5, 11.07, 30.31], [4.57, 4.13, 30.44], [4.9, 2.82, 56.53], [6.17, 4.29, 54.87], [4.9, 2.82, 53.21], [6.14, 4.26, 49.89], [4.87, 2.79, 48.23], [6.14, 4.26, 46.56], [4.87, 2.8, 43.33], [6.14, 4.27, 41.67], [4.87, 2.8, 40.01], [6.12, 4.26, 36.77], [4.85, 2.79, 35.11], [6.13, 4.26, 33.46], [5.65, 6.13, 56.53], [6.92, 7.59, 54.87], [5.65, 6.13, 53.21], [6.9, 7.57, 49.89], [5.62, 6.1, 48.23], [6.9, 7.57, 46.56], [5.62, 6.11, 43.33], [6.89, 7.57, 41.67], [5.62, 6.11, 40.01], [6.87, 7.56, 36.78], [5.6, 6.1, 35.11], [6.87, 7.57, 33.45], [6.4, 9.43, 56.53], [7.68, 10.9, 54.87], [6.4, 9.43, 53.21], [7.65, 10.87, 49.89], [6.38, 9.41, 48.23], [7.65, 10.87, 46.56], [6.37, 9.41, 43.33], [7.64, 10.88, 41.67], [6.37, 9.41, 40.01], [7.63, 10.87, 36.78], [6.35, 9.4, 35.12], [7.61, 10.87, 33.47], [1.78, 1.72, 56.53], [3.05, 3.18, 54.87], [1.78, 1.72, 53.21], [3.02, 3.16, 49.89], [1.75, 1.69, 48.23], [3.02, 3.16, 46.56], [1.74, 1.7, 43.33], [3.02, 3.17, 41.67], [1.74, 1.7, 40.01], [3.0, 3.15, 36.77], [1.72, 1.69, 35.11], [2.99, 3.15, 33.45], [2.53, 5.02, 56.53], [3.8, 6.49, 54.87], [2.53, 5.02, 53.21], [3.78, 6.46, 49.89], [2.5, 5.0, 48.23], [3.77, 6.46, 46.56], [2.5, 5.01, 43.33], [3.77, 6.47, 41.67], [2.5, 5.01, 40.01], [3.75, 6.46, 36.78], [2.49, 5.0, 35.11], [3.76, 6.46, 33.45], [3.28, 8.33, 56.53], [4.55, 9.8, 54.87], [3.28, 8.33, 53.21], [4.53, 9.77, 49.89], [3.25, 8.3, 48.23], [4.53, 9.77, 46.56], [3.25, 8.31, 43.33], [4.52, 9.78, 41.67], [3.25, 8.31, 40.01], [4.5, 9.77, 36.77], [3.23, 8.3, 35.11], [4.51, 9.76, 33.46], [4.04, 11.64, 56.53], [5.42, 0.98, 54.87], [4.04, 11.64, 53.21], [5.39, 0.95, 49.89], [4.01, 11.61, 48.23], [5.39, 0.95, 46.56], [4.0, 11.62, 43.33], [5.39, 0.96, 41.67], [4.0, 11.62, 40.01], [5.36, 0.95, 36.77], [3.99, 11.61, 35.11], [5.37, 0.96, 33.45], [7.27, 0.62, 56.53], [8.54, 2.08, 54.87], [7.27, 0.62, 53.21], [8.51, 2.06, 49.89], [7.24, 0.59, 48.23], [8.51, 2.06, 46.56], [7.23, 0.6, 43.33], [8.51, 2.06, 41.67], [7.23, 0.6, 40.01], [8.49, 2.05, 36.78], [7.21, 0.59, 35.12], [8.49, 2.04, 33.45], [8.02, 3.92, 56.53], [0.68, 5.39, 54.87], [8.02, 3.92, 53.21], [0.65, 5.36, 49.89], [7.99, 3.9, 48.23], [0.65, 5.36, 46.56], [7.99, 3.9, 43.33], [0.65, 5.37, 41.67], [7.99, 3.9, 40.01], [0.63, 5.36, 36.77], [7.98, 3.89, 35.12], [0.64, 5.37, 33.47], [0.16, 7.23, 56.53], [1.43, 8.69, 54.87], [0.16, 7.23, 53.21], [1.41, 8.67, 49.89], [0.13, 7.2, 48.23], [1.41, 8.67, 46.56], [0.13, 7.21, 43.33], [1.4, 8.68, 41.67], [0.13, 7.21, 40.01], [1.38, 8.67, 36.77], [0.11, 7.21, 35.12], [1.38, 8.67, 33.45], [0.91, 10.53, 56.53], [2.18, 12.0, 54.87], [0.91, 10.53, 53.21], [2.16, 11.97, 49.89], [0.89, 10.51, 48.23], [2.16, 11.97, 46.56], [0.88, 10.52, 43.33], [2.15, 11.98, 41.67], [0.88, 10.52, 40.01], [2.14, 11.97, 36.77], [0.86, 10.51, 35.11], [2.14, 11.97, 33.45]], "largest_force_eV_per_A": 0.017}, "run_times": ["structure search with the learned potential PET-MAD and D3 (232 atoms): 299 s on 16 vCPUs (AMD EPYC).", "r²SCAN+rVV10 potentials and edges of a bulk crystal in our DFT code, 2 runs (6 to 20 atoms): 6 to 7 s each on 16 vCPUs (AMD EPYC).", "HSE06 band edges of a bulk crystal in our DFT code, 2 runs (6 to 20 atoms): 15 to 35 s each on 16 vCPUs (AMD EPYC).", "r²SCAN+rVV10 relaxation of a slab in our DFT code, 3 runs (100 to 232 atoms): 216 to 708 s each on 16 vCPUs (AMD EPYC, Intel Xeon).", "r²SCAN+rVV10 single point of a slab in our DFT code (232 atoms): 366 s on 60 vCPUs (Intel Xeon).", "r²SCAN+rVV10 single point of a slab in our DFT code, 2 runs (100 to 132 atoms): 164 to 198 s each on 16 vCPUs (AMD EPYC)."]}